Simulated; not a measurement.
{"material": "R-3m RbLuSe₂(10-14) on P2₁/c La₂SiO₅(100)", "family": "junctions of semiconductors and insulators", "design": {"substrate": "La2SiO5", "film": "RbLuSe2", "fit": 1}, "method": "One abrupt interface between two stoichiometric slabs in vacuum, at 0 K, with the film strained to the substrate. Indices are on the axes of each space group's standard setting. Each crystal was relaxed beforehand in r²SCAN+rVV10 in VASP. The learned potential PET-MAD ranked its faces and endings, and with D3 chose the arrangement, and but for magnetic metals and some other magnets set the film's thinning and inner displacements and each slab's far face, which DFT holds as they are. r²SCAN+rVV10 in our DFT code (PAW, 480 eV, dipole correction) relaxed up to 6 Å on each side of the interface, and the same atoms of each slab alone, for up to three pairs of endings. The values are those of the pair with the highest work of separation less the cost of its two cuts, which is the potential's less what the bare slabs gain in DFT. Band edges are those of the unstrained bulk crystals in HSE06, plus any spin–orbit shift from r²SCAN in VASP, lined up by the atoms' potentials in each slab's middle, and followed to the interface along any field there.", "check_against_measurements": {"summary": "The valence offsets were compared with published measurements on 103 pairs, whatever face was measured, and the conduction offsets on 40, many of them derived from measured gaps. They were 0.91 and 0.93 eV off (root mean square). Half of the valence offsets were within 0.38 eV, but 19 missed by over 1 eV, and the worst by 3.9 eV. Sorted afterwards, those with a face that is said to be made neutral by a partly filled plane, or with a warning of a field, did no better than predicting no change, and those with a gap of over 6 eV were about 1.2 eV off. The work and the dipole are unchecked. About a fifth of the library was added after this comparison: most of its magnets, ordered alloys and semimetals, every crystal of over 24 atoms, and those with Pr, Nd or a noble gas.", "properties": {"valence offset": {"bar": "missed, with a mean error in a change of 0.92 eV, against a bar of 0.35 and 1.76 for predicting no change", "least_change_taken_as_resolved": "0.95 eV"}, "conduction offset": {"bar": "missed, with a mean error in a change of 0.70 eV, against a bar of 0.35 and 1.42 for predicting no change", "least_change_taken_as_resolved": "0.95 eV"}}}, "known_limit": "Where our DFT code holds a lanthanide's 4f shell in the core, it uses pslibrary's PAW files with an added f projector. That projector was set by agreement with VASP, so a repeat in VASP isn't wholly independent.", "warnings": ["The 4f electrons of Lu are held in the core, as for a trivalent atom, by pslibrary's PAW files with an added f projector that was set by agreement with VASP.", "Only those faces of La₂SiO₅ that have small cells were tried, so it may have one of lower energy.", "Nothing tests how far the two crystals would react in time, or whether this interface could be grown. Other faces, endings or oxygen contents can give very different values."], "caution": "Some of these results are doubtful; see the notes after them.", "substrate": {"formula": "La2SiO5", "space_group": "P2_1/c", "lattice_lengths_A": [9.279, 7.502, 7.012], "face": "(100)", "cells_in_the_ending": 1, "outer_planes_before_relaxing": "La₂O₂, O₂ at 0.4 Å, Si₂O₂ at 1.0 Å, O₄ at 2.6 Å", "on_the_relaxed_bare_face": "each element's outermost atom lies at a depth of 0.0 Å for O, 0.1 Å for La and 0.6 Å for Si", "hse06_gap_eV": 6.24, "r2scan_rvv10_gap_without_spin_orbit_coupling_eV": 5.07, "spin_orbit_coupling_included": true, "bare_ionisation_energy_eV": 6.04, "bare_electron_affinity_eV": -0.2}, "film": {"formula": "RbLuSe2", "space_group": "R-3m", "lattice_lengths_A": [4.111, 4.111, 23.668], "face": "(10-14)", "cells_in_the_ending": 1, "outer_planes_before_relaxing": "RbLuSe, Se at 0.5 Å", "on_the_relaxed_bare_face": "each element's outermost atom lies at a depth of 0.0 Å for Rb, 0.0 Å for Se and 0.5 Å for Lu", "note": "The lattice lengths are the unstrained crystal's, and the bare levels the strained film's.", "hse06_gap_eV": 2.65, "r2scan_rvv10_gap_without_spin_orbit_coupling_eV": 2.34, "spin_orbit_coupling_included": true, "bare_ionisation_energy_eV": 4.83, "bare_electron_affinity_eV": 2.17}, "fit": "4 cells of RbLuSe₂(10-14) on 3 of La₂SiO₅(100), with [3-2-1-1] along [01-1], in 157.8 Å² and 384 atoms; the film is strained by +4.3% and −0.1% in the plane and −0.6% along its normal", "values": {"valence_offset_eV": 2.08, "conduction_offset_eV": -1.5, "work_of_separation_J_per_m2": 0.76, "shortest_distance_across_A": 2.09, "interface_dipole_eV": 0.86, "alignment": "straddling (type I), with the lower conduction edge in RbLuSe₂ and the higher valence edge in RbLuSe₂"}, "standard_errors": {}, "definitions": {"valence_offset_eV": "The film's valence edge less the substrate's.", "conduction_offset_eV": "The film's conduction edge less the substrate's.", "work_of_separation_J_per_m2": "The energy to part the interface into two relaxed slabs, with the film still strained.", "shortest_distance_across_A": "The shortest distance between an atom of the substrate and one of the film.", "interface_dipole_eV": "How far joining raises the film's levels against the substrate's, from where a common vacuum level puts them."}, "search": ["the learned potential PET-MAD, with D3's dispersion, relaxed 32 placings, and has a work of separation of 0.73 J/m² for this one", "La₂SiO₅ ends, before relaxing and in one cell of its face, in La₂O₂, O₂ at 0.4 Å, Si₂O₂ at 1.0 Å, O₄ at 2.6 Å", "RbLuSe₂ ends, before relaxing and in one cell of its face, in RbLuSe, Se at 0.5 Å"], "other_endings": [], "bonding": "shortest distance across 2.09 Å (Lu–O, the film's atom first); contacts within 1.17 times their covalent radii and 0.7 Å of both atoms' shortest: Lu–O 1.9 per nm² at 2.09–2.27 Å, Rb–O 2.5 per nm² at 2.81–2.99 Å, Se–La 5.7 per nm² at 3.16–3.63 Å, Rb–Si 0.6 per nm² at 3.24 Å, Rb–La 0.6 per nm² at 3.72 Å, Lu–La 0.6 per nm² at 3.73 Å", "structure": {"cell_A": [[7.012, 7.502, 0.0], [-14.023, 7.502, 0.0], [0.0, 0.0, 56.0]], "symbols": "O O La La O O Si Si O O O O O O La La La La O O O O O O Si Si O O La La O O O O La La O O Si Si O O O O O O La La La La O O O O O O Si Si O O La La O O O O La La O O Si Si O O O O O O La La La La O O O O O O Si Si O O La La O O O O La La O O Si Si O O O O O O La La La La O O O O O O Si Si O O La La O O O O La La O O Si Si O O O O O O La La La La O O O O O O Si Si O O La La O O O O La La O O Si Si O O O O O O La La La La O O O O O O Si Si O O La La O O O O La La O O Si Si O O O O O O La La La La O O O O O O Si Si O O La La O O O O La La O O Si Si O O O O O O La La La La O O O O O O Si Si O O La La O O O O La La O O Si Si O O O O O O La La La La O O O O O O Si Si O O La La O O Se Rb Lu Se Se Rb Lu Se Se Rb Lu Se Se Rb Lu Se Se Rb Lu Se Se Rb Lu Se Se Rb Lu Se Se Rb Lu Se Se Rb Lu Se Se Rb Lu Se Se Rb Lu Se Se Rb Lu Se Se Rb Lu Se Se Rb Lu Se Se Rb Lu Se Se Rb Lu Se Se Rb Lu Se Se Rb Lu Se Se Rb Lu Se Se Rb Lu Se Se Rb Lu Se Se Rb Lu Se Se Rb Lu Se Se Rb Lu Se", "substrate_atoms": 288, "positions_from_the_learned_potential_A": [[-3.82, 9.56, 6.84], [-0.32, 9.19, 6.85], [-3.93, 11.92, 6.82], [-7.44, 6.83, 6.82], [-1.63, 11.69, 6.8], [-12.15, 7.06, 6.8], [-4.02, 8.07, 7.43], [-0.51, 10.67, 7.43], [-6.2, 11.68, 7.46], [-9.71, 7.07, 7.46], [-4.26, 8.32, 9.07], [-0.76, 10.43, 9.08], [-3.88, 12.14, 9.07], [-7.39, 6.61, 9.07], [-6.22, 12.2, 9.95], [-9.73, 6.56, 9.95], [-2.99, 10.24, 10.2], [-6.49, 8.51, 10.19], [-5.26, 10.32, 11.08], [-1.75, 8.43, 11.08], [-12.0, 6.49, 11.15], [-8.5, 4.76, 11.15], [-2.89, 10.72, 12.66], [-6.4, 8.03, 12.66], [-12.2, 6.92, 12.71], [-1.68, 11.84, 12.71], [-0.41, 10.97, 13.29], [-3.92, 7.78, 13.29], [-5.09, 10.1, 13.51], [-1.58, 8.66, 13.51], [-5.42, 13.15, 13.67], [-8.93, 5.61, 13.67], [-6.73, 9.36, 15.3], [-3.22, 9.4, 15.3], [-7.06, 4.91, 15.46], [-10.57, 6.35, 15.46], [-4.72, 11.53, 15.67], [-8.23, 7.22, 15.67], [-6.96, 8.09, 16.25], [-3.46, 10.67, 16.25], [-2.25, 11.78, 16.3], [-12.76, 6.97, 16.3], [-0.15, 8.5, 17.83], [-3.66, 10.26, 17.83], [-6.9, 12.2, 17.89], [-10.4, 6.55, 17.89], [-2.15, 12.19, 18.78], [-5.66, 14.07, 18.78], [-5.95, 10.32, 18.98], [-2.44, 8.44, 18.98], [-1.2, 10.3, 19.87], [-4.71, 8.45, 19.87], [-7.95, 6.51, 19.93], [-4.44, 12.25, 19.93], [-5.85, 10.72, 21.45], [-2.35, 8.03, 21.45], [-8.15, 6.92, 21.51], [-4.64, 11.84, 21.51], [-3.38, 10.97, 22.08], [-6.88, 7.78, 22.08], [-1.04, 10.1, 22.3], [-4.55, 8.66, 22.3], [-8.38, 5.65, 22.46], [-4.88, 13.11, 22.46], [-2.68, 9.36, 24.09], [-6.18, 9.4, 24.09], [-3.01, 12.41, 24.25], [-6.52, 13.85, 24.25], [-0.67, 11.53, 24.47], [-11.19, 7.22, 24.47], [-2.91, 8.09, 25.05], [-6.42, 10.67, 25.05], [-5.21, 11.78, 25.1], [-8.71, 6.97, 25.1], [-3.09, 8.54, 26.59], [-6.59, 10.2, 26.59], [-2.86, 12.23, 26.67], [-6.32, 14.08, 26.7], [-5.16, 12.22, 27.58], [-8.62, 6.5, 27.58], [-1.9, 10.35, 27.77], [-5.33, 8.46, 27.76], [-4.14, 10.34, 28.64], [-0.7, 8.51, 28.66], [-10.9, 6.41, 28.94], [-7.33, 4.62, 28.76], [-1.85, 10.8, 30.31], [-5.34, 8.09, 30.24], [-11.1, 6.98, 30.48], [-7.57, 4.35, 30.39], [-6.18, 11.48, 30.52], [-3.07, 7.96, 31.46], [-4.18, 10.58, 30.95], [-0.64, 8.55, 30.93], [-4.15, 13.25, 31.56], [-7.74, 5.81, 31.06], [-10.84, 9.56, 6.84], [-7.33, 9.19, 6.85], [3.08, 4.42, 6.82], [-7.44, 14.33, 6.82], [-8.64, 11.69, 6.8], [1.88, 7.06, 6.8], [-11.03, 8.07, 7.43], [-7.52, 10.67, 7.43], [0.81, 4.18, 7.46], [4.32, 7.07, 7.46], [-11.27, 8.32, 9.07], [-7.77, 10.43, 9.08], [3.13, 4.63, 9.07], [-7.39, 14.11, 9.07], [0.79, 4.69, 9.95], [4.3, 6.56, 9.95], [-10.0, 10.24, 10.2], [0.52, 1.01, 10.19], [1.76, 2.82, 11.08], [-8.76, 8.43, 11.08], [2.02, 6.49, 11.15], [-8.5, 12.26, 11.15], [-9.9, 10.72, 12.66], [-13.41, 8.03, 12.66], [1.83, 6.92, 12.71], [-8.69, 11.84, 12.71], [-7.42, 10.97, 13.29], [-10.93, 7.78, 13.29], [1.92, 2.6, 13.51], [-8.6, 8.66, 13.51], [1.59, 5.65, 13.67], [5.09, 5.61, 13.67], [0.29, 1.86, 15.3], [-10.23, 9.4, 15.3], [-7.06, 12.41, 15.46], [3.46, 6.35, 15.46], [2.29, 4.03, 15.67], [5.79, 7.22, 15.67], [0.05, 0.58, 16.25], [-10.47, 10.67, 16.25], [-9.26, 11.78, 16.3], [1.26, 6.97, 16.3], [-7.16, 8.5, 17.83], [-10.67, 10.26, 17.83], [0.12, 4.7, 17.89], [3.62, 6.55, 17.89], [-9.16, 12.19, 18.78], [1.36, 6.57, 18.78], [1.06, 2.82, 18.98], [-9.46, 8.44, 18.98], [-8.22, 10.3, 19.87], [-11.72, 8.45, 19.87], [6.07, 6.51, 19.93], [2.57, 4.74, 19.93], [1.16, 3.22, 21.45], [-9.36, 8.03, 21.45], [5.88, 6.92, 21.51], [2.37, 4.34, 21.51], [-10.39, 10.97, 22.08], [0.13, 0.28, 22.08], [-8.05, 10.1, 22.3], [-11.56, 8.66, 22.3], [-8.38, 13.15, 22.46], [2.13, 5.61, 22.46], [-9.69, 9.36, 24.09], [0.83, 1.89, 24.09], [4.0, 4.91, 24.25], [0.5, 6.35, 24.25], [-7.69, 11.53, 24.47], [2.83, 7.22, 24.47], [-9.93, 8.09, 25.05], [0.59, 3.17, 25.05], [1.8, 4.28, 25.1], [5.31, 6.97, 25.1], [-10.16, 8.43, 26.63], [0.4, 2.78, 26.63], [4.11, 4.67, 26.65], [0.69, 6.58, 26.67], [1.89, 4.73, 27.58], [5.37, 6.49, 27.61], [-8.94, 10.26, 27.7], [-12.45, 8.41, 27.87], [-11.18, 10.32, 28.67], [-7.67, 8.41, 28.62], [3.1, 6.64, 28.66], [-7.52, 11.99, 28.39], [-8.71, 10.76, 30.4], [-12.44, 7.92, 30.38], [2.82, 6.83, 30.29], [-7.64, 11.97, 30.05], [0.58, 3.06, 30.78], [-9.93, 8.08, 30.8], [-11.16, 10.44, 30.96], [-7.63, 8.28, 30.88], [2.77, 5.36, 30.94], [-8.12, 13.48, 30.3], [-3.82, 2.06, 6.84], [-0.32, 1.68, 6.85], [-3.93, 4.42, 6.82], [-0.43, 6.83, 6.82], [-1.63, 4.18, 6.8], [-5.14, 7.06, 6.8], [3.0, 8.07, 7.43], [-0.51, 3.17, 7.43], [-6.2, 4.18, 7.46], [-2.7, 7.07, 7.46], [2.75, 8.32, 9.07], [-0.76, 2.93, 9.08], [-3.88, 4.63, 9.07], [-0.37, 6.61, 9.07], [-6.22, 4.69, 9.95], [-2.71, 6.56, 9.95], [-2.99, 2.74, 10.2], [0.52, 8.51, 10.19], [-5.26, 2.82, 11.08], [5.26, 8.43, 11.08], [-4.99, 6.49, 11.15], [-1.49, 4.76, 11.15], [-2.89, 3.22, 12.66], [0.61, 8.03, 12.66], [-5.18, 6.92, 12.71], [-1.68, 4.34, 12.71], [-0.41, 3.47, 13.29], [3.09, 7.78, 13.29], [1.92, 10.1, 13.51], [-1.58, 1.15, 13.51], [-5.42, 5.65, 13.67], [-1.92, 5.61, 13.67], [0.29, 9.36, 15.3], [-3.22, 1.89, 15.3], [-0.05, 4.91, 15.46], [-3.55, 6.35, 15.46], [-4.72, 4.03, 15.67], [-1.22, 7.22, 15.67], [0.05, 8.09, 16.25], [-3.46, 3.17, 16.25], [-2.25, 4.28, 16.3], [-5.75, 6.97, 16.3], [-0.15, 0.99, 17.83], [-3.66, 2.76, 17.83], [-6.9, 4.7, 17.89], [-3.39, 6.55, 17.89], [-2.15, 4.69, 18.78], [-5.66, 6.57, 18.78], [1.06, 10.32, 18.98], [4.57, 8.44, 18.98], [-1.2, 2.8, 19.87], [2.3, 8.45, 19.87], [-0.94, 6.51, 19.93], [-4.44, 4.74, 19.93], [-5.85, 3.22, 21.45], [4.66, 8.03, 21.45], [-1.13, 6.92, 21.51], [-4.64, 4.34, 21.51], [-3.38, 3.47, 22.08], [0.13, 7.78, 22.08], [-1.04, 2.6, 22.3], [2.47, 8.66, 22.3], [-1.37, 5.65, 22.46], [-4.88, 5.61, 22.46], [-2.68, 1.86, 24.09], [0.83, 9.4, 24.09], [-3.01, 4.91, 24.25], [-6.52, 6.35, 24.25], [-0.67, 4.03, 24.47], [-4.18, 7.22, 24.47], [4.1, 8.09, 25.05], [0.59, 10.67, 25.05], [-5.21, 4.28, 25.1], [-1.7, 6.97, 25.1], [3.88, 8.53, 26.6], [0.42, 10.28, 26.63], [-2.89, 4.75, 26.73], [-6.35, 6.54, 26.7], [-5.12, 4.74, 27.61], [-1.56, 6.56, 27.55], [-1.9, 2.81, 27.73], [1.63, 8.45, 27.82], [-4.24, 2.87, 28.73], [-0.71, 0.94, 28.57], [-3.46, 7.1, 28.86], [-0.36, 4.78, 28.9], [-1.86, 3.11, 30.14], [1.39, 7.67, 30.28], [-4.05, 7.09, 30.39], [-0.58, 4.13, 30.4], [0.56, 10.81, 31.04], [3.83, 7.93, 30.95], [-3.99, 3.3, 31.0], [-0.82, 0.72, 30.9], [-4.38, 5.52, 30.58], [-0.93, 5.2, 31.55], [-1.27, 9.77, 49.19], [-6.46, 5.25, 49.2], [-3.77, 10.89, 48.71], [-4.72, 8.2, 48.78], [-3.89, 10.85, 46.02], [-0.35, 10.05, 45.98], [-4.82, 8.15, 45.96], [-7.45, 9.23, 45.77], [-4.73, 8.16, 43.12], [-3.02, 11.13, 42.91], [-7.4, 9.26, 42.91], [0.44, 10.35, 42.69], [-7.35, 9.29, 40.09], [-3.89, 8.51, 39.88], [0.49, 10.38, 39.88], [-2.18, 11.48, 39.66], [0.42, 10.39, 37.05], [-6.49, 9.56, 36.75], [-2.27, 11.38, 36.79], [-3.1, 8.67, 36.63], [-2.47, 11.13, 33.85], [-7.42, 6.34, 33.82], [-4.56, 13.07, 33.64], [-5.84, 9.37, 33.41], [0.48, 6.02, 49.19], [2.3, 9.0, 49.2], [-2.02, 7.14, 48.71], [-2.97, 4.45, 48.78], [-2.13, 7.1, 46.02], [1.4, 6.3, 45.98], [-3.07, 4.4, 45.96], [-5.7, 5.48, 45.77], [-2.98, 4.41, 43.12], [-1.26, 7.38, 42.91], [-5.65, 5.51, 42.91], [2.2, 6.6, 42.69], [-5.6, 5.54, 40.09], [-2.13, 4.76, 39.88], [2.25, 6.63, 39.88], [-0.43, 7.73, 39.66], [2.31, 6.75, 37.02], [-4.76, 5.78, 36.95], [-0.42, 7.67, 36.85], [-1.16, 5.01, 36.64], [-0.45, 7.7, 33.96], [0.88, 10.65, 33.91], [-3.29, 8.24, 33.76], [-3.87, 5.58, 33.84], [-11.79, 9.77, 49.19], [4.06, 5.25, 49.2], [-0.27, 3.39, 48.71], [-1.21, 0.7, 48.78], [-0.38, 3.35, 46.02], [-10.87, 10.05, 45.98], [5.7, 8.15, 45.96], [3.07, 9.23, 45.77], [-1.22, 0.66, 43.12], [0.49, 3.63, 42.91], [3.12, 9.26, 42.91], [-10.07, 10.35, 42.69], [3.17, 9.29, 40.09], [-0.38, 1.0, 39.88], [-10.02, 10.38, 39.88], [1.33, 3.98, 39.66], [-9.89, 10.46, 37.07], [-3.09, 2.23, 36.73], [1.47, 4.09, 36.88], [0.56, 1.36, 36.87], [1.58, 3.98, 34.05], [3.08, 6.88, 33.52], [-1.13, 4.96, 33.64], [-1.93, 2.28, 33.56], [-10.04, 6.02, 49.19], [-8.21, 9.0, 49.2], [-12.54, 7.14, 48.71], [-6.47, 11.95, 48.78], [-12.65, 7.1, 46.02], [-9.12, 6.3, 45.98], [-6.57, 11.9, 45.96], [4.82, 5.48, 45.77], [-6.48, 11.91, 43.12], [-11.78, 7.38, 42.91], [4.87, 5.51, 42.91], [-8.32, 6.6, 42.69], [4.92, 5.54, 40.09], [-5.64, 12.26, 39.88], [-8.27, 6.63, 39.88], [-10.94, 7.73, 39.66], [-8.23, 6.57, 37.03], [-8.26, 13.46, 36.82], [-10.77, 7.76, 36.89], [-4.78, 12.63, 36.54], [-10.68, 8.08, 34.08], [-8.79, 11.0, 33.8], [0.62, 1.43, 34.26], [-7.17, 13.9, 33.59]], "relaxed_positions_A": [[-3.82, 9.56, 6.84], [-0.32, 9.19, 6.85], [-3.93, 11.92, 6.82], [-7.44, 6.83, 6.82], [-1.63, 11.69, 6.8], [-12.15, 7.06, 6.8], [-4.02, 8.07, 7.43], [-0.51, 10.67, 7.43], [-6.2, 11.68, 7.46], [-9.71, 7.07, 7.46], [-4.26, 8.32, 9.07], [-0.76, 10.43, 9.08], [-3.88, 12.14, 9.07], [-7.39, 6.61, 9.07], [-6.22, 12.2, 9.95], [-9.73, 6.56, 9.95], [-2.99, 10.24, 10.2], [-6.49, 8.51, 10.19], [-5.26, 10.32, 11.08], [-1.75, 8.43, 11.08], [-12.0, 6.49, 11.15], [-8.5, 4.76, 11.15], [-2.89, 10.72, 12.66], [-6.4, 8.03, 12.66], [-12.2, 6.92, 12.71], [-1.68, 11.84, 12.71], [-0.41, 10.97, 13.29], [-3.92, 7.78, 13.29], [-5.09, 10.1, 13.51], [-1.58, 8.66, 13.51], [-5.42, 13.15, 13.67], [-8.93, 5.61, 13.67], [-6.73, 9.36, 15.3], [-3.22, 9.4, 15.3], [-7.06, 4.91, 15.46], [-10.57, 6.35, 15.46], [-4.72, 11.53, 15.67], [-8.23, 7.22, 15.67], [-6.96, 8.09, 16.25], [-3.46, 10.67, 16.25], [-2.25, 11.78, 16.3], [-12.76, 6.97, 16.3], [-0.15, 8.5, 17.83], [-3.66, 10.26, 17.83], [-6.9, 12.2, 17.89], [-10.4, 6.55, 17.89], [-2.15, 12.19, 18.78], [-5.66, 14.07, 18.78], [-5.95, 10.32, 18.98], [-2.44, 8.44, 18.98], [-1.2, 10.3, 19.87], [-4.71, 8.45, 19.87], [-7.95, 6.51, 19.93], [-4.44, 12.25, 19.93], [-5.85, 10.72, 21.45], [-2.35, 8.03, 21.45], [-8.15, 6.92, 21.51], [-4.64, 11.84, 21.51], [-3.38, 10.97, 22.08], [-6.88, 7.78, 22.08], [-1.04, 10.1, 22.3], [-4.55, 8.66, 22.3], [-8.38, 5.65, 22.46], [-4.88, 13.11, 22.46], [-2.68, 9.36, 24.09], [-6.18, 9.4, 24.09], [-3.01, 12.41, 24.25], [-6.52, 13.85, 24.25], [-0.67, 11.53, 24.47], [-11.19, 7.22, 24.47], [-2.91, 8.09, 25.05], [-6.42, 10.67, 25.05], [-5.21, 11.78, 25.1], [-8.71, 6.97, 25.1], [-3.1, 8.53, 26.6], [-6.59, 10.2, 26.6], [-2.86, 12.22, 26.68], [-6.32, 14.09, 26.71], [-5.17, 12.21, 27.58], [-8.63, 6.51, 27.58], [-1.89, 10.35, 27.77], [-5.33, 8.46, 27.77], [-4.14, 10.35, 28.65], [-0.7, 8.5, 28.67], [-10.91, 6.4, 28.95], [-7.33, 4.62, 28.77], [-1.86, 10.8, 30.32], [-5.34, 8.1, 30.25], [-11.09, 6.98, 30.5], [-7.58, 4.35, 30.4], [-6.17, 11.53, 30.54], [-3.08, 7.94, 31.49], [-4.19, 10.59, 30.96], [-0.65, 8.53, 30.93], [-4.14, 13.26, 31.6], [-7.75, 5.81, 31.07], [-10.84, 9.56, 6.84], [-7.33, 9.19, 6.85], [3.08, 4.42, 6.82], [-7.44, 14.33, 6.82], [-8.64, 11.69, 6.8], [1.88, 7.06, 6.8], [-11.03, 8.07, 7.43], [-7.52, 10.67, 7.43], [0.81, 4.18, 7.46], [4.32, 7.07, 7.46], [-11.27, 8.32, 9.07], [-7.77, 10.43, 9.08], [3.13, 4.63, 9.07], [-7.39, 14.11, 9.07], [0.79, 4.69, 9.95], [4.3, 6.56, 9.95], [-10.0, 10.24, 10.2], [0.52, 1.01, 10.19], [1.76, 2.82, 11.08], [-8.76, 8.43, 11.08], [2.02, 6.49, 11.15], [-8.5, 12.26, 11.15], [-9.9, 10.72, 12.66], [-13.41, 8.03, 12.66], [1.83, 6.92, 12.71], [-8.69, 11.84, 12.71], [-7.42, 10.97, 13.29], [-10.93, 7.78, 13.29], [1.92, 2.6, 13.51], [-8.6, 8.66, 13.51], [1.59, 5.65, 13.67], [5.09, 5.61, 13.67], [0.29, 1.86, 15.3], [-10.23, 9.4, 15.3], [-7.06, 12.41, 15.46], [3.46, 6.35, 15.46], [2.29, 4.03, 15.67], [5.79, 7.22, 15.67], [0.05, 0.58, 16.25], [-10.47, 10.67, 16.25], [-9.26, 11.78, 16.3], [1.26, 6.97, 16.3], [-7.16, 8.5, 17.83], [-10.67, 10.26, 17.83], [0.12, 4.7, 17.89], [3.62, 6.55, 17.89], [-9.16, 12.19, 18.78], [1.36, 6.57, 18.78], [1.06, 2.82, 18.98], [-9.46, 8.44, 18.98], [-8.22, 10.3, 19.87], [-11.72, 8.45, 19.87], [6.07, 6.51, 19.93], [2.57, 4.74, 19.93], [1.16, 3.22, 21.45], [-9.36, 8.03, 21.45], [5.88, 6.92, 21.51], [2.37, 4.34, 21.51], [-10.39, 10.97, 22.08], [0.13, 0.28, 22.08], [-8.05, 10.1, 22.3], [-11.56, 8.66, 22.3], [-8.38, 13.15, 22.46], [2.13, 5.61, 22.46], [-9.69, 9.36, 24.09], [0.83, 1.89, 24.09], [4.0, 4.91, 24.25], [0.5, 6.35, 24.25], [-7.69, 11.53, 24.47], [2.83, 7.22, 24.47], [-9.93, 8.09, 25.05], [0.59, 3.17, 25.05], [1.8, 4.28, 25.1], [5.31, 6.97, 25.1], [-10.16, 8.43, 26.64], [0.4, 2.77, 26.63], [4.11, 4.67, 26.67], [0.69, 6.59, 26.68], [1.89, 4.73, 27.58], [5.37, 6.5, 27.61], [-8.94, 10.26, 27.71], [-12.45, 8.41, 27.9], [-11.17, 10.33, 28.67], [-7.67, 8.4, 28.62], [3.1, 6.64, 28.67], [-7.52, 12.0, 28.4], [-8.69, 10.77, 30.44], [-12.43, 7.94, 30.4], [2.83, 6.84, 30.3], [-7.64, 11.99, 30.06], [0.58, 3.07, 30.78], [-9.93, 8.09, 30.8], [-11.16, 10.45, 30.97], [-7.63, 8.27, 30.89], [2.77, 5.37, 30.97], [-8.15, 13.49, 30.3], [-3.82, 2.06, 6.84], [-0.32, 1.68, 6.85], [-3.93, 4.42, 6.82], [-0.43, 6.83, 6.82], [-1.63, 4.18, 6.8], [-5.14, 7.06, 6.8], [3.0, 8.07, 7.43], [-0.51, 3.17, 7.43], [-6.2, 4.18, 7.46], [-2.7, 7.07, 7.46], [2.75, 8.32, 9.07], [-0.76, 2.93, 9.08], [-3.88, 4.63, 9.07], [-0.37, 6.61, 9.07], [-6.22, 4.69, 9.95], [-2.71, 6.56, 9.95], [-2.99, 2.74, 10.2], [0.52, 8.51, 10.19], [-5.26, 2.82, 11.08], [5.26, 8.43, 11.08], [-4.99, 6.49, 11.15], [-1.49, 4.76, 11.15], [-2.89, 3.22, 12.66], [0.61, 8.03, 12.66], [-5.18, 6.92, 12.71], [-1.68, 4.34, 12.71], [-0.41, 3.47, 13.29], [3.09, 7.78, 13.29], [1.92, 10.1, 13.51], [-1.58, 1.15, 13.51], [-5.42, 5.65, 13.67], [-1.92, 5.61, 13.67], [0.29, 9.36, 15.3], [-3.22, 1.89, 15.3], [-0.05, 4.91, 15.46], [-3.55, 6.35, 15.46], [-4.72, 4.03, 15.67], [-1.22, 7.22, 15.67], [0.05, 8.09, 16.25], [-3.46, 3.17, 16.25], [-2.25, 4.28, 16.3], [-5.75, 6.97, 16.3], [-0.15, 0.99, 17.83], [-3.66, 2.76, 17.83], [-6.9, 4.7, 17.89], [-3.39, 6.55, 17.89], [-2.15, 4.69, 18.78], [-5.66, 6.57, 18.78], [1.06, 10.32, 18.98], [4.57, 8.44, 18.98], [-1.2, 2.8, 19.87], [2.3, 8.45, 19.87], [-0.94, 6.51, 19.93], [-4.44, 4.74, 19.93], [-5.85, 3.22, 21.45], [4.66, 8.03, 21.45], [-1.13, 6.92, 21.51], [-4.64, 4.34, 21.51], [-3.38, 3.47, 22.08], [0.13, 7.78, 22.08], [-1.04, 2.6, 22.3], [2.47, 8.66, 22.3], [-1.37, 5.65, 22.46], [-4.88, 5.61, 22.46], [-2.68, 1.86, 24.09], [0.83, 9.4, 24.09], [-3.01, 4.91, 24.25], [-6.52, 6.35, 24.25], [-0.67, 4.03, 24.47], [-4.18, 7.22, 24.47], [4.1, 8.09, 25.05], [0.59, 10.67, 25.05], [-5.21, 4.28, 25.1], [-1.7, 6.97, 25.1], [3.88, 8.53, 26.61], [0.41, 10.28, 26.63], [-2.88, 4.74, 26.73], [-6.35, 6.55, 26.72], [-5.12, 4.73, 27.61], [-1.56, 6.56, 27.54], [-1.9, 2.81, 27.74], [1.63, 8.45, 27.84], [-4.23, 2.87, 28.72], [-0.71, 0.95, 28.57], [-3.45, 7.11, 28.88], [-0.36, 4.8, 28.9], [-1.86, 3.13, 30.14], [1.39, 7.69, 30.3], [-4.05, 7.08, 30.4], [-0.57, 4.14, 30.4], [0.55, 10.81, 31.06], [3.83, 7.95, 30.96], [-4.0, 3.28, 31.01], [-0.82, 0.73, 30.91], [-4.39, 5.51, 30.59], [-0.92, 5.21, 31.57], [-1.26, 9.76, 49.18], [-6.45, 5.24, 49.2], [-3.76, 10.89, 48.7], [-4.7, 8.19, 48.77], [-3.87, 10.85, 46.01], [-0.34, 10.05, 45.97], [-4.81, 8.15, 45.96], [-7.44, 9.23, 45.76], [-4.72, 8.15, 43.11], [-3.0, 11.12, 42.9], [-7.39, 9.25, 42.9], [0.46, 10.35, 42.69], [-7.34, 9.28, 40.08], [-3.87, 8.5, 39.87], [0.51, 10.38, 39.87], [-2.17, 11.47, 39.65], [0.41, 10.38, 37.05], [-6.49, 9.56, 36.74], [-2.28, 11.37, 36.8], [-3.08, 8.66, 36.62], [-2.49, 11.11, 33.85], [-7.44, 6.33, 33.81], [-4.57, 13.08, 33.64], [-5.84, 9.35, 33.4], [0.49, 6.01, 49.18], [2.32, 8.99, 49.2], [-2.01, 7.14, 48.7], [-2.95, 4.44, 48.77], [-2.12, 7.1, 46.01], [1.41, 6.3, 45.97], [-3.05, 4.4, 45.96], [-5.68, 5.47, 45.76], [-2.96, 4.4, 43.11], [-1.25, 7.37, 42.9], [-5.63, 5.5, 42.9], [2.21, 6.59, 42.69], [-5.59, 5.53, 40.08], [-2.12, 4.75, 39.87], [2.26, 6.63, 39.87], [-0.41, 7.72, 39.65], [2.3, 6.74, 37.02], [-4.76, 5.78, 36.94], [-0.42, 7.67, 36.85], [-1.14, 5.02, 36.63], [-0.46, 7.7, 33.97], [0.88, 10.65, 33.92], [-3.3, 8.22, 33.74], [-3.85, 5.57, 33.83], [-11.78, 9.76, 49.18], [4.07, 5.24, 49.2], [-0.25, 3.39, 48.7], [-1.2, 0.69, 48.77], [-0.37, 3.35, 46.01], [-10.86, 10.05, 45.97], [5.71, 8.15, 45.96], [3.08, 9.23, 45.76], [-1.21, 0.65, 43.11], [0.5, 3.62, 42.9], [3.13, 9.25, 42.9], [-10.06, 10.35, 42.69], [3.18, 9.28, 40.08], [-0.37, 1.0, 39.87], [-10.01, 10.38, 39.87], [1.34, 3.97, 39.65], [-9.9, 10.45, 37.08], [-3.09, 2.23, 36.72], [1.47, 4.09, 36.88], [0.58, 1.36, 36.88], [1.58, 3.96, 34.05], [3.08, 6.88, 33.53], [-1.1, 4.98, 33.63], [-1.91, 2.3, 33.55], [-10.02, 6.01, 49.18], [-8.2, 8.99, 49.2], [-12.53, 7.14, 48.7], [-6.46, 11.95, 48.77], [-12.64, 7.1, 46.01], [-9.11, 6.3, 45.97], [-6.56, 11.9, 45.96], [4.84, 5.47, 45.76], [-6.47, 11.91, 43.11], [-11.77, 7.37, 42.9], [4.88, 5.5, 42.9], [-8.31, 6.59, 42.69], [4.93, 5.53, 40.08], [-5.63, 12.25, 39.87], [-8.26, 6.63, 39.87], [-10.93, 7.72, 39.65], [-8.24, 6.56, 37.04], [-8.26, 13.45, 36.83], [-10.76, 7.76, 36.9], [-4.76, 12.64, 36.54], [-10.7, 8.09, 34.09], [-8.79, 10.99, 33.8], [0.61, 1.43, 34.29], [-7.17, 13.92, 33.58]], "largest_force_eV_per_A": 0.043}, "notes_on_the_results": {"warnings": ["The crystals have begun to react or mix, and the values include that. These atoms have lost at least half of their shortest bonds to their own crystal, and are bonded to the other: 1 Se of RbLuSe₂ (from Lu to La)."]}, "run_times": ["structure search with the learned potential PET-MAD and D3 (384 atoms): 1,607 s on 16 vCPUs (AMD EPYC).", "r²SCAN+rVV10 potentials and edges of a bulk crystal in our DFT code (32 atoms): 19 s on 16 vCPUs (Intel Xeon).", "HSE06 band edges of a bulk crystal in our DFT code (32 atoms): 12 s on 60 vCPUs (AMD EPYC).", "r²SCAN+rVV10 potentials and edges of a bulk crystal in our DFT code (4 atoms): 6 s on 16 vCPUs (AMD EPYC).", "HSE06 band edges of a bulk crystal in our DFT code (4 atoms): 39 s on 16 vCPUs (AMD EPYC).", "r²SCAN+rVV10 relaxation of a slab in our DFT code (384 atoms): 5,877 s on 60 vCPUs (Intel Xeon).", "r²SCAN+rVV10 single point of a slab in our DFT code (384 atoms): 3,044 s on 60 vCPUs (Intel Xeon).", "r²SCAN+rVV10 relaxation of a slab in our DFT code (288 atoms): 1,156 s on 16 vCPUs (Intel Xeon).", "r²SCAN+rVV10 single point of a slab in our DFT code (288 atoms): 311 s on 16 vCPUs (Intel Xeon).", "r²SCAN+rVV10 relaxation of a slab in our DFT code (96 atoms): 801 s on 16 vCPUs (Intel Xeon).", "r²SCAN+rVV10 single point of a slab in our DFT code (96 atoms): 471 s on 16 vCPUs (Intel Xeon)."]}